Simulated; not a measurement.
{"material": "One layer of Bi₂Se₃ on one polar layer of α-In₂Se₃, in both of its polarities", "series": ["One layer of a semiconductor on one of α-In₂Se₃: the semiconductor, and with it the polar layer's strain changes", "One layer of Bi₂Se₃ on one polar layer: the polar layer, and with it that layer's strain changes"], "method": "Plane-wave PAW DFT in VASP, with static nuclei and a dipole correction, for a free-standing stack. It's relaxed in r²SCAN+rVV10 at 380 eV and 9×9 k-points, and again in each of rev-vdW-DF2 and optB86b-vdW, on that method's own lattice. The cell has 1×1 of the semiconductor, on its own lattice, over 1×1 of the polar layer, which is strained to fit it. Their lattices are 0° apart. HSE06-D3(BJ) gives single points on the r²SCAN+rVV10 structures, at 350 eV and 6×6 k-points. Levels are generalised Kohn–Sham ones, on the mesh and the lines of symmetry, or for HSE06 on its mesh and at the main method's edges and valleys. Spin–orbit coupling is left out unless it's named, and starts with spin were tried in r²SCAN+rVV10. Each layer's type of structure is assumed, and it may never have been made in that form. In each polarity, every registry in which the layers share a threefold axis was roughly relaxed in rev-vdW-DF2, with the semiconductor as it is and turned by 60°, and all methods take the lowest. No lower symmetry was tried. Where the gap is small in rev-vdW-DF2, the levels, the step and any moved electrons are from a single point with a smearing of 0.01 eV, in place of 0.05. The FFT grids are set by hand, so that compared runs share them, and VASP warns wherever one is under its accurate size.", "definitions": "The binding energy is against the layers alone on the same lattice, per area of one interface, and a spacing is between the facing planes of atoms. The potential's step is the electrostatic potential in the vacuum above less that below, and so is positive where the dipole points up. An electron's vacuum level is that much higher below than above. The polarisation is the dipole per area, which is ε₀ times the step. The moved electrons are those that cross the middle of a gap as the layers are put together. A layer's edge is its highest filled or lowest empty state that lies mostly on its atoms, and is null if under 70% of that state does, if it may be a nearly free state, if the filled and empty bands cross, or if none was among the calculated bands.", "known_errors": ["These junctions weren't checked against measurements. The polar layer's strain moves its band edges, and a real junction would have a moiré in its place.", "These methods' gaps, HSE06's included, are usually under a free layer's quasiparticle gap, so they can close the gap, and move charge across it, where a real junction wouldn't.", "That coupling would move an edge on those atoms by tenths of an eV, and usually narrow the gap."], "layers_from_the_bottom": [{"layer": "α-In₂Se₃", "structure": "of α-In₂Se₃'s type", "r²SCAN+rVV10": {"own_lattice_constant_A": 4.028, "strain_percent": 2.47, "size_of_its_own_step_V": 1.315}}, {"layer": "Bi₂Se₃", "structure": "of Bi₂Se₃'s type", "r²SCAN+rVV10": {"own_lattice_constant_A": 4.127, "strain_percent": 0.0, "size_of_its_own_step_V": 0.0}}], "polarities": {"its dipole towards the semiconductor, which lies on its fourfold side": {"binding_energy_meV_per_A2": {"r²SCAN+rVV10": 16.49}, "spacing_A": {"r²SCAN+rVV10": 2.93, "rev-vdW-DF2": 2.79, "optB86b-vdW": 2.79}, "potential's_step_V": {"r²SCAN+rVV10": 1.294, "rev-vdW-DF2": 1.087, "optB86b-vdW": 1.104, "HSE06-D3(BJ)": 1.342}, "electrons_moved_up_to_the_semiconductor_1e12_per_cm2": {"r²SCAN+rVV10": [1.01]}, "gap_eV": {"r²SCAN+rVV10": 0.52, "HSE06": 0.777}, "valence_and_conduction_edges_against_the_vacuum_above_eV": {"r²SCAN+rVV10": [-5.534, -5.014], "HSE06": [-5.738, -4.961]}, "their_places": {"r²SCAN+rVV10": ["0.36 of the way from Γ to M, with 100% and 0% on the layers from the bottom", "Γ, with 5% and 95% on the layers from the bottom"], "HSE06": ["0.36 of the way from Γ to M, with 100% and 0% on the layers from the bottom", "Γ, with 5% and 95% on the layers from the bottom"]}, "alignment": {"r²SCAN+rVV10": "staggered, with the valence edge on the polar layer and the conduction edge on the semiconductor", "rev-vdW-DF2": "staggered, with the valence edge on the polar layer and the conduction edge on the semiconductor", "optB86b-vdW": "staggered, with the valence edge on the polar layer and the conduction edge on the semiconductor", "HSE06": "staggered, with the valence edge on the polar layer and the conduction edge on the semiconductor"}, "semiconductor's_valence_and_conduction_edges_over_the_polar_layer's_eV": {"r²SCAN+rVV10": [null, -0.801], "rev-vdW-DF2": [null, null], "optB86b-vdW": [null, null], "HSE06": [null, -0.903]}, "semiconductor's_edges_against_the_vacuum_below_the_polar_layer_eV": {"r²SCAN+rVV10": [null, -6.308], "rev-vdW-DF2": [null, -6.356], "optB86b-vdW": [null, -6.295], "HSE06": [null, -6.303]}}, "its dipole away from the semiconductor, which lies on its sixfold side": {"binding_energy_meV_per_A2": {"r²SCAN+rVV10": 17.5}, "spacing_A": {"r²SCAN+rVV10": 2.88, "rev-vdW-DF2": 2.69, "optB86b-vdW": 2.69}, "potential's_step_V": {"r²SCAN+rVV10": -1.216, "rev-vdW-DF2": -0.997, "optB86b-vdW": -1.011, "HSE06-D3(BJ)": -1.267}, "electrons_moved_up_to_the_semiconductor_1e12_per_cm2": {"r²SCAN+rVV10": [-1.97]}, "gap_eV": {"r²SCAN+rVV10": 0.644, "rev-vdW-DF2": 0.407, "optB86b-vdW": 0.434, "HSE06": 0.883}, "valence_and_conduction_edges_against_the_vacuum_above_eV": {"r²SCAN+rVV10": [-6.177, -5.533], "rev-vdW-DF2": [-6.051, -5.644], "optB86b-vdW": [-6.011, -5.577], "HSE06": [-6.354, -5.471]}, "their_places": {"r²SCAN+rVV10": ["0.19 of the way from Γ to K, with 18% and 82% on the layers from the bottom", "Γ, with 89% and 11% on the layers from the bottom"], "HSE06": ["0.19 of the way from Γ to K, with 14% and 86% on the layers from the bottom", "Γ, with 91% and 9% on the layers from the bottom"]}, "alignment": {"r²SCAN+rVV10": "staggered, with the valence edge on the semiconductor and the conduction edge on the polar layer", "rev-vdW-DF2": "staggered, with the valence edge on the semiconductor and the conduction edge on the polar layer", "optB86b-vdW": "staggered, with the valence edge on the semiconductor and the conduction edge on the polar layer", "HSE06": "staggered, with the valence edge on the semiconductor and the conduction edge on the polar layer"}, "semiconductor's_valence_and_conduction_edges_over_the_polar_layer's_eV": {"r²SCAN+rVV10": [0.577, 0.522], "rev-vdW-DF2": [0.435, 0.385], "optB86b-vdW": [0.441, 0.397], "HSE06": [0.658, 0.516]}, "semiconductor's_edges_against_the_vacuum_below_the_polar_layer_eV": {"r²SCAN+rVV10": [-4.96, -3.794], "rev-vdW-DF2": [-5.053, -4.262], "optB86b-vdW": [-5.0, -4.169], "HSE06": [-5.087, -3.688]}}}, "changes_as_the_dipole_turns_towards_the_semiconductor": {"energy_meV_per_A2": {"r²SCAN+rVV10": 1.01, "rev-vdW-DF2": 1.67, "optB86b-vdW": 1.52, "HSE06-D3(BJ)": 1.63}, "methods_agree_on_the_lower_polarity": "yes", "potential's_step_V": {"r²SCAN+rVV10": 2.51, "rev-vdW-DF2": 2.085, "optB86b-vdW": 2.115, "HSE06-D3(BJ)": 2.609}, "mean_electrostatic_potential_at_the_semiconductor's_atoms_over_the_polar_layer's_V": {"r²SCAN+rVV10": 1.208, "rev-vdW-DF2": 0.979, "optB86b-vdW": 0.996, "HSE06": 1.269}, "semiconductor's_conduction_edge_over_the_polar_layer's_eV": {"r²SCAN+rVV10": -1.323, "HSE06": -1.419, "methods_agree_on_the_sign": "yes"}}, "r²SCAN+rVV10_structure_with_the_dipole_towards_the_semiconductor": {"cell_A": [[3.5742, -2.0635, 0.0], [3.5742, 2.0635, 0.0], [0.0, 0.0, 31.0]], "fractional_positions": {"Se": "0.3333 0.3333 0.2326; 0.6667 0.6667 0.3270; 0.3333 0.3333 0.4464; 0.0000 0.0000 0.5410; 0.3333 0.3333 0.6542; 0.6667 0.6667 0.7674", "In": "0.0000 0.0000 0.2736; 0.6667 0.6667 0.4081", "Bi": "0.6667 0.6667 0.5915; 0.0000 0.0000 0.7170"}}, "run_times": ["r²SCAN+rVV10 relaxation in VASP, 7 runs (5 to 10 atoms): 115 to 833 s each on 8 vCPUs (AMD EPYC, Intel Xeon).", "rev-vdW-DF2 relaxation in VASP, 17 runs (5 to 10 atoms): 101 to 362 s each on 8 vCPUs (AMD EPYC, Intel Xeon).", "r²SCAN+rVV10 single point and bands in VASP, 2 runs (10 atoms): 213 to 308 s each on 16 vCPUs (AMD EPYC).", "r²SCAN+rVV10 single points in VASP (5 atoms): 198 s on 8 vCPUs (AMD EPYC).", "rev-vdW-DF2 single point and bands in VASP, 3 runs (10 atoms): 191 to 330 s each on 8 vCPUs (AMD EPYC).", "rev-vdW-DF2 single point and bands with spin–orbit coupling in VASP, 3 runs (10 atoms): 255 to 569 s each on 32 vCPUs (Intel Xeon).", "rev-vdW-DF2 single points in VASP (5 atoms): 100 s on 8 vCPUs (AMD EPYC).", "optB86b-vdW relaxation in VASP, 5 runs (5 to 10 atoms): 105 to 361 s each on 8 vCPUs (AMD EPYC).", "optB86b-vdW single point and bands in VASP, 2 runs (10 atoms): 208 to 232 s each on 8 vCPUs (Intel Xeon).", "optB86b-vdW single points in VASP (5 atoms): 111 s on 8 vCPUs (Intel Xeon).", "r²SCAN+rVV10 single points with spin in VASP, 2 runs (10 atoms): 795 to 885 s each on 8 vCPUs (AMD EPYC, Intel Xeon).", "r²SCAN+rVV10 single points of the layers, together and alone, in VASP, 2 runs (10 atoms): 399 to 419 s each on 8 vCPUs (AMD EPYC).", "HSE06-D3(BJ) single point in VASP, 2 runs (10 atoms): 539 to 575 s each on 32 vCPUs (AMD EPYC, Intel Xeon)."]}